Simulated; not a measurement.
{"series": "Mo clusters on monolayer 1T-HfS₂", "what_changes": "the number of atoms", "about": "These values are gathered from the members' own records, and the series may have further members that aren't given here. A pair of members is compared in the methods that have both. The methods disagree on it if two put it in opposite orders, each by more than any stated margin, and it's otherwise too close to tell if one is within that margin. Signs are counted likewise. A percentage is null where the mean size is within the margin. Agreement between methods doesn't show that they're right.", "quantities": [{"quantity": "heaped less flat, for the whole cluster (positive if flat is lower), in eV", "methods_and_checks": ["Slab DFT in our DFT code, on the lowest flat and heaped clusters that a search with learned potentials and DFT found. Each semilocal method relaxed those, and any hybrid's or VASP's values are single points. A positive binding is a gain. One that breaks or much stretches a bond of the slab counts as reacted, and is used only where no other was found, or where most clusters react. A cluster is heaped if an atom sits on top of others, or stands over 1.2 Å above one and clearly further from the slab, so an upright one counts. Any other is called flat, and can be tilted, puckered or even three-dimensional. Either may be a saddle. This method missed our own marks against measurements. In r²SCAN+rVV10, dimers' binding on metals had a median error of 47% (0.09 eV; always guessing the measured median gives 34%), too strong in 6 of 14, with the right sign in 10 of 11 changes over 0.1 eV. Lone atoms' binding, nearly all on metals, had a median error of 26% (0.53 eV; always guessing the measured median gives 15%), too strong in 21 of 26, with the right sign in 48 of 62 changes over 0.1 eV. Whether the flat cluster of six is the lower gave the observed wetting in 50 of 59 pairs, and wrongly said 'wets' in 9 and 'does not wet' in 0, while guessing that metals alone are wetted gets 50. No nitride, silica or passivated face was among these. The search can miss a form's lowest cluster, and the slab, its mesh or a sheet's cell can be too small. A search of twice the effort from another seed, on 25 random pairs whose surface mostly stays intact, ended over 0.1 eV lower for 8 of 129 structures and as much higher for 1 (by at most 1.2 eV, or 11% of that one's binding against free atoms). It found 6 forms that the first hadn't, and missed 3. With a denser mesh (and a metal one layer thicker) or a wider sheet, the binding per atom of 12 clusters of four against free atoms moved by at most 0.09 eV (2%). Heaped less flat moved by at most 0.11 eV (10% of its mean size), but for one case whose new search missed the lowest heap, by 2.0 eV."], "members": [{"member": "2 atoms", "note": "A reacted structure lies 0.7 eV lower in r²SCAN+rVV10. Its own record lists doubts.", "r²SCAN+rVV10": 0.41, "PBEsol": 0.89, "rev-vdW-DF2": 0.72, "HSE06+D3(BJ)": 0.48}, {"member": "3 atoms", "note": "A reacted structure lies 1.9 eV lower in r²SCAN+rVV10. Its own record lists doubts.", "r²SCAN+rVV10": -0.35, "PBEsol": -0.23, "rev-vdW-DF2": -0.28}, {"member": "4 atoms", "note": "Its flat form's atoms differ in height by 1.6 Å, so that form isn't a level layer. A reacted structure lies 0.4 eV lower in r²SCAN+rVV10. Its own record lists doubts.", "r²SCAN+rVV10": -0.57, "PBEsol": -0.61, "rev-vdW-DF2": -0.61, "HSE06+D3(BJ)": -0.43}, {"member": "5 atoms", "note": "Its flat form's atoms differ in height by 1.7 Å, so that form isn't a level layer. A reacted structure lies 2.1 eV lower in r²SCAN+rVV10. Its own record lists doubts.", "r²SCAN+rVV10": -0.07, "PBEsol": 0.14, "rev-vdW-DF2": -0.2}, {"member": "6 atoms", "note": "Its flat form's atoms differ in height by 1.5 Å, so that form isn't a level layer. A reacted structure lies 1.5 eV lower in r²SCAN+rVV10. Its own record lists doubts.", "r²SCAN+rVV10": -1.8, "PBEsol": -1.87, "rev-vdW-DF2": -1.8, "HSE06+D3(BJ)": -1.4}], "agreement": {"margin": 0.05, "all methods": {"on_each_member's_sign": {"agree": 4, "disagree": 1}, "on_each_pair's_order": {"agree": 10, "disagree": 0}}, "PBEsol against r²SCAN+rVV10": {"on_each_member's_sign": {"agree": 4, "disagree": 1}, "on_each_pair's_order": {"agree": 10, "disagree": 0}, "mean_difference": 0.14, "mean_absolute_difference_as_percent_of_the_mean_size": 28.8, "mean_absolute_difference_in_changes_between_members_as_percent_of_their_mean_size": 27.4}, "rev-vdW-DF2 against r²SCAN+rVV10": {"on_each_member's_sign": {"agree": 5, "disagree": 0}, "on_each_pair's_order": {"agree": 10, "disagree": 0}, "mean_difference": 0.042, "mean_absolute_difference_as_percent_of_the_mean_size": 17.2, "mean_absolute_difference_in_changes_between_members_as_percent_of_their_mean_size": 20.1}, "HSE06+D3(BJ) against r²SCAN+rVV10": {"on_each_member's_sign": {"agree": 3, "disagree": 0}, "on_each_pair's_order": {"agree": 3, "disagree": 0}, "mean_difference": 0.203, "mean_absolute_difference_as_percent_of_the_mean_size": 21.9, "mean_absolute_difference_in_changes_between_members_as_percent_of_their_mean_size": 14.9}}}, {"quantity": "binding of the last atom, against a lone adatom, in eV", "methods_and_checks": ["Slab DFT in our DFT code, on the lowest flat and heaped clusters that a search with learned potentials and DFT found. Each semilocal method relaxed those, and any hybrid's or VASP's values are single points. A positive binding is a gain. One that breaks or much stretches a bond of the slab counts as reacted, and is used only where no other was found, or where most clusters react. A cluster is heaped if an atom sits on top of others, or stands over 1.2 Å above one and clearly further from the slab, so an upright one counts. Any other is called flat, and can be tilted, puckered or even three-dimensional. Either may be a saddle. This method missed our own marks against measurements. In r²SCAN+rVV10, dimers' binding on metals had a median error of 47% (0.09 eV; always guessing the measured median gives 34%), too strong in 6 of 14, with the right sign in 10 of 11 changes over 0.1 eV. Lone atoms' binding, nearly all on metals, had a median error of 26% (0.53 eV; always guessing the measured median gives 15%), too strong in 21 of 26, with the right sign in 48 of 62 changes over 0.1 eV. Whether the flat cluster of six is the lower gave the observed wetting in 50 of 59 pairs, and wrongly said 'wets' in 9 and 'does not wet' in 0, while guessing that metals alone are wetted gets 50. No nitride, silica or passivated face was among these. The search can miss a form's lowest cluster, and the slab, its mesh or a sheet's cell can be too small. A search of twice the effort from another seed, on 25 random pairs whose surface mostly stays intact, ended over 0.1 eV lower for 8 of 129 structures and as much higher for 1 (by at most 1.2 eV, or 11% of that one's binding against free atoms). It found 6 forms that the first hadn't, and missed 3. With a denser mesh (and a metal one layer thicker) or a wider sheet, the binding per atom of 12 clusters of four against free atoms moved by at most 0.09 eV (2%). Heaped less flat moved by at most 0.11 eV (10% of its mean size), but for one case whose new search missed the lowest heap, by 2.0 eV."], "members": [{"member": "2 atoms", "note": "A reacted structure lies 0.7 eV lower in r²SCAN+rVV10. Its own record lists doubts.", "r²SCAN+rVV10": -0.59, "PBEsol": -0.91, "rev-vdW-DF2": -0.6, "HSE06+D3(BJ)": -0.86}, {"member": "3 atoms", "note": "A reacted structure lies 1.9 eV lower in r²SCAN+rVV10. Its own record lists doubts.", "r²SCAN+rVV10": 0.84, "PBEsol": 0.69, "rev-vdW-DF2": 0.76}, {"member": "4 atoms", "note": "Its flat form's atoms differ in height by 1.6 Å, so that form isn't a level layer. A reacted structure lies 0.4 eV lower in r²SCAN+rVV10. Its own record lists doubts.", "r²SCAN+rVV10": 1.44, "PBEsol": 1.53, "rev-vdW-DF2": 1.55}, {"member": "5 atoms", "note": "Its flat form's atoms differ in height by 1.7 Å, so that form isn't a level layer. A reacted structure lies 2.1 eV lower in r²SCAN+rVV10. Its own record lists doubts.", "r²SCAN+rVV10": 0.32, "PBEsol": 0.16, "rev-vdW-DF2": 0.3}, {"member": "6 atoms", "note": "Its flat form's atoms differ in height by 1.5 Å, so that form isn't a level layer. A reacted structure lies 1.5 eV lower in r²SCAN+rVV10. Its own record lists doubts.", "r²SCAN+rVV10": 1.17, "PBEsol": 0.67, "rev-vdW-DF2": 0.94}], "agreement": {"margin": 0.05, "all methods": {"on_each_member's_sign": {"agree": 5, "disagree": 0}, "on_each_pair's_order": {"agree": 9, "disagree": 0, "too_close_to_tell": 1}}, "PBEsol against r²SCAN+rVV10": {"on_each_member's_sign": {"agree": 5, "disagree": 0}, "on_each_pair's_order": {"agree": 9, "disagree": 0, "too_close_to_tell": 1}, "mean_difference": -0.208, "mean_absolute_difference_as_percent_of_the_mean_size": 28.0, "mean_absolute_difference_in_changes_between_members_as_percent_of_their_mean_size": 27.5}, "rev-vdW-DF2 against r²SCAN+rVV10": {"on_each_member's_sign": {"agree": 5, "disagree": 0}, "on_each_pair's_order": {"agree": 10, "disagree": 0}, "mean_difference": -0.046, "mean_absolute_difference_as_percent_of_the_mean_size": 10.3, "mean_absolute_difference_in_changes_between_members_as_percent_of_their_mean_size": 15.3}}}, {"quantity": "energy per atom over the bulk metal, in eV", "methods_and_checks": ["Slab DFT in our DFT code, on the lowest flat and heaped clusters that a search with learned potentials and DFT found. Each semilocal method relaxed those, and any hybrid's or VASP's values are single points. A positive binding is a gain. One that breaks or much stretches a bond of the slab counts as reacted, and is used only where no other was found, or where most clusters react. A cluster is heaped if an atom sits on top of others, or stands over 1.2 Å above one and clearly further from the slab, so an upright one counts. Any other is called flat, and can be tilted, puckered or even three-dimensional. Either may be a saddle. This method missed our own marks against measurements. In r²SCAN+rVV10, dimers' binding on metals had a median error of 47% (0.09 eV; always guessing the measured median gives 34%), too strong in 6 of 14, with the right sign in 10 of 11 changes over 0.1 eV. Lone atoms' binding, nearly all on metals, had a median error of 26% (0.53 eV; always guessing the measured median gives 15%), too strong in 21 of 26, with the right sign in 48 of 62 changes over 0.1 eV. Whether the flat cluster of six is the lower gave the observed wetting in 50 of 59 pairs, and wrongly said 'wets' in 9 and 'does not wet' in 0, while guessing that metals alone are wetted gets 50. No nitride, silica or passivated face was among these. The search can miss a form's lowest cluster, and the slab, its mesh or a sheet's cell can be too small. A search of twice the effort from another seed, on 25 random pairs whose surface mostly stays intact, ended over 0.1 eV lower for 8 of 129 structures and as much higher for 1 (by at most 1.2 eV, or 11% of that one's binding against free atoms). It found 6 forms that the first hadn't, and missed 3. With a denser mesh (and a metal one layer thicker) or a wider sheet, the binding per atom of 12 clusters of four against free atoms moved by at most 0.09 eV (2%). Heaped less flat moved by at most 0.11 eV (10% of its mean size), but for one case whose new search missed the lowest heap, by 2.0 eV."], "members": [{"member": "2 atoms", "note": "A reacted structure lies 0.7 eV lower in r²SCAN+rVV10. Its own record lists doubts.", "r²SCAN+rVV10": 3.21, "PBEsol": 2.94, "rev-vdW-DF2": 2.98}, {"member": "3 atoms", "note": "A reacted structure lies 1.9 eV lower in r²SCAN+rVV10. Its own record lists doubts.", "r²SCAN+rVV10": 2.83, "PBEsol": 2.56, "rev-vdW-DF2": 2.62}, {"member": "4 atoms", "note": "Its flat form's atoms differ in height by 1.6 Å, so that form isn't a level layer. A reacted structure lies 0.4 eV lower in r²SCAN+rVV10. Its own record lists doubts.", "r²SCAN+rVV10": 2.49, "PBEsol": 2.16, "rev-vdW-DF2": 2.25}, {"member": "5 atoms", "note": "Its flat form's atoms differ in height by 1.7 Å, so that form isn't a level layer. A reacted structure lies 2.1 eV lower in r²SCAN+rVV10. Its own record lists doubts.", "r²SCAN+rVV10": 2.51, "PBEsol": 2.19, "rev-vdW-DF2": 2.27}, {"member": "6 atoms", "note": "Its flat form's atoms differ in height by 1.5 Å, so that form isn't a level layer. A reacted structure lies 1.5 eV lower in r²SCAN+rVV10. Its own record lists doubts.", "r²SCAN+rVV10": 2.38, "PBEsol": 2.13, "rev-vdW-DF2": 2.18}], "agreement": {"margin": 0.04, "all methods": {"on_each_member's_sign": {"agree": 5, "disagree": 0}, "on_each_pair's_order": {"agree": 8, "disagree": 0, "too_close_to_tell": 2}}, "PBEsol against r²SCAN+rVV10": {"on_each_member's_sign": {"agree": 5, "disagree": 0}, "on_each_pair's_order": {"agree": 8, "disagree": 0, "too_close_to_tell": 2}, "mean_difference": -0.288, "mean_absolute_difference_as_percent_of_the_mean_size": 10.7, "mean_absolute_difference_in_changes_between_members_as_percent_of_their_mean_size": 10.5}, "rev-vdW-DF2 against r²SCAN+rVV10": {"on_each_member's_sign": {"agree": 5, "disagree": 0}, "on_each_pair's_order": {"agree": 9, "disagree": 0, "too_close_to_tell": 1}, "mean_difference": -0.224, "mean_absolute_difference_as_percent_of_the_mean_size": 8.3, "mean_absolute_difference_in_changes_between_members_as_percent_of_their_mean_size": 5.5}}}]}